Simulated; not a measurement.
{"property": "nucleation of a metal on a surface: a small cluster, flat against heaped", "metal": "Co", "atoms": 5, "substrate": "bare wurtzite ZnO(10-10)", "series": ["Co clusters on bare wurtzite ZnO(10-10), by the number of atoms", "Clusters of 5 atoms on bare wurtzite ZnO(10-10), by the metal", "Clusters of 5 Co atoms, by the substrate"], "slab": "The slab was cut from the bulk crystal, with 4 bilayers, of which the lowest 2 are held. Its back is bare and relaxed. Its cell has 128 atoms.", "method": "Plane-wave PAW DFT, with a dipole correction, a 2×2 k-mesh shifted off Γ and 0.03 eV of Gaussian smearing, from which the energies are extrapolated to none. r²SCAN+rVV10 (cutoff 570 eV) chose the structures. PBEsol (510 eV) and rev-vdW-DF2 (510 eV) relaxed those again wherever they give a value, with no wider search. All are on r²SCAN+rVV10's lattice. In the DFT code each final energy had a search for lower electronic states with collinear spins, which doesn't try every magnetic order. There is no spin–orbit, zero-point or thermal term, and no vibrations were calculated. The free atom is in each method's lowest state, which needn't be the real atom's.", "search": "The learned potentials PET-MAD-S v1.6.0 and PET-OMat-S v1.0.0 (with D3) and a third one relaxed 470 random, grown and altered starts, and any that split or came within 4.3 Å of its periodic image was dropped. r²SCAN+rVV10 at 450 eV on a 1×1 k-mesh shifted off Γ began to relax 25 of their low structures, and went on with 8, of which 3 had the full settings. A potential also chose some of the relaxations' steps, but every structure here ends on DFT's own forces (at most 0.06 eV/Å, or 0.08 in the other relaxed methods). In PBEsol and rev-vdW-DF2 the lone adatom is a lower one, at another site or spin than the one that is printed, from a separate search for its diffusion in the same cell. The clusters had no such search, so that is left out of the agreement on the binding's sign.", "definitions": "A cluster is heaped if an atom sits on top of others, or stands over 1.2 Å above one and clearly further from the slab, so an upright one counts. Any other is called flat, and can be tilted, puckered or even three-dimensional. Either may be a saddle. One under which a bond of the slab has parted counts apart, as reacted. Reactions, alloying and defects weren't searched for. But for their difference, the energies are of the lower of flat and heaped, and a positive binding is a gain.", "known_errors": "This method missed our own marks against measurements. In r²SCAN+rVV10, dimers' binding on metals had a median error of 47% (0.09 eV; always guessing the measured median gives 34%), too strong in 6 of 14, with the right sign in 10 of 11 changes over 0.1 eV. Lone atoms' binding, nearly all on metals, had a median error of 26% (0.53 eV; always guessing the measured median gives 15%), too strong in 21 of 26, with the right sign in 48 of 62 changes over 0.1 eV. Whether the flat cluster of six is the lower gave the observed wetting in 50 of 59 pairs, and wrongly said 'wets' in 9 and 'does not wet' in 0, while guessing that metals alone are wetted gets 50. No nitride, silica or passivated face was among these. A search of twice the effort from another seed, on 25 random pairs of this sort, ended over 0.1 eV lower for 8 of 129 structures and as much higher for 1 (by at most 1.2 eV, or 11% of that one's binding against free atoms). It found 6 forms that the first hadn't, and missed 3. With a denser mesh (and a metal one layer thicker) or a wider sheet, the binding per atom of 12 clusters of four against free atoms moved by at most 0.09 eV (2%). Heaped less flat moved by at most 0.11 eV (10% of its mean size), but for one case whose new search missed the lowest heap, by 2.0 eV.", "doubts": ["Some of these results are doubtful; see the notes after them."], "energies_eV": {"heaped less flat, for the whole cluster (positive if flat is lower)": {"r²SCAN+rVV10": 0.04, "PBEsol": -0.56, "rev-vdW-DF2": -0.38}, "binding per atom, against lone adatoms": {"r²SCAN+rVV10": 0.79, "PBEsol": 0.95, "rev-vdW-DF2": 0.92}, "binding of the last atom, against a lone adatom": {"r²SCAN+rVV10": 1.16, "PBEsol": 1.61, "rev-vdW-DF2": 1.44}, "energy per atom over the bulk metal": {"r²SCAN+rVV10": 1.63, "PBEsol": 1.84, "rev-vdW-DF2": 1.67}, "binding per atom, against free atoms": {"r²SCAN+rVV10": 3.27, "PBEsol": 3.98, "rev-vdW-DF2": 3.5}, "binding against two clusters, of 3 and 2 atoms": {"r²SCAN+rVV10": 1.32, "PBEsol": 1.84, "rev-vdW-DF2": 1.32}}, "agreement_on_the_sign": {"heaped less flat, for the whole cluster (positive if flat is lower)": "too close to tell, as a value is within 0.05 eV of zero"}, "reacted_over_the_lowest_intact_in_r²SCAN+rVV10_eV": -0.47, "structures_in_r²SCAN+rVV10": {"surface_cell_ang": [[12.9, 0.0], [0.0, 10.39]], "flat": {"shape": "planar", "raised_atoms": 0, "distances_between_neighbours_ang": [2.09, 2.32, 2.33, 2.35, 2.39, 2.41], "each_atom's_nearest_in_the_slab_ang": ["O 1.94", "Zn 2.59, Zn 2.59", "O 1.94", "O 1.88", "O 1.90"], "heights_over_the_clean_slab's_highest_atom_but_H_ang": [1.58, 2.22, 1.52, 1.73, 1.77], "largest_move_of_a_slab_atom_but_H_ang": 0.59, "bader_charge_e": 1.05, "atoms'_Hirshfeld_moments_muB": [2.1, 2.0, 2.1, 2.2, 2.2], "moment_of_the_cell_muB": 11.0, "highest_filled_and_lowest_empty_level_on_the_mesh_from_the_vacuum_eV": [-4.24, -4.09], "binding_within_the_cluster_lifted_off_and_frozen_eV": 8.7, "binding_of_that_frozen_cluster_to_the_slab_eV": 7.63, "distance_to_its_periodic_image_ang": 6.4, "atoms_from_its_middle_ang": ["Co 1.19 -2.00 -0.19", "Co 0.00 -0.08 0.46", "Co -1.14 -1.98 -0.24", "Co 1.02 2.03 -0.03", "Co -1.07 2.03 0.00"], "nearest_slab_atoms_ang": ["O 1.64 2.08 -1.81", "O -1.65 2.09 -1.80", "O -1.60 -3.14 -1.72", "O 1.61 -3.13 -1.72", "Zn -1.55 0.06 -1.61", "Zn 1.57 0.03 -1.59", "Zn 0.01 -2.37 -2.70", "Zn 0.00 2.64 -2.70", "O 0.01 -0.43 -2.81", "Zn -3.25 -2.43 -2.61", "Zn 3.26 -2.43 -2.61"]}, "heaped": {"shape": "three-dimensional", "raised_atoms": 1, "distances_between_neighbours_ang": [2.24, 2.24, 2.26, 2.27, 2.51, 2.53, 2.61, 2.61], "each_atom's_nearest_in_the_slab_ang": ["Zn 3.71", "O 1.97", "O 1.97", "O 1.97", "O 1.97"], "heights_over_the_clean_slab's_highest_atom_but_H_ang": [3.0, 1.79, 1.79, 1.53, 1.53], "largest_move_of_a_slab_atom_but_H_ang": 0.29, "bader_charge_e": 1.11, "atoms'_Hirshfeld_moments_muB": [2.1, 2.0, 2.0, 2.0, 2.0], "moment_of_the_cell_muB": 11.0, "highest_filled_and_lowest_empty_level_on_the_mesh_from_the_vacuum_eV": [-3.92, -3.78], "binding_within_the_cluster_lifted_off_and_frozen_eV": 9.95, "binding_of_that_frozen_cluster_to_the_slab_eV": 6.35, "distance_to_its_periodic_image_ang": 7.8, "atoms_from_its_middle_ang": ["Co 0.00 -0.10 1.07", "Co -1.26 1.32 -0.14", "Co 1.25 1.32 -0.14", "Co -1.26 -1.27 -0.40", "Co 1.27 -1.27 -0.40"], "nearest_slab_atoms_ang": ["O -1.58 2.35 -1.78", "O 1.58 2.35 -1.78", "O -1.60 -2.64 -1.78", "O 1.60 -2.64 -1.78", "Zn -1.62 0.36 -2.23", "Zn 1.63 0.36 -2.23", "Zn 0.00 -2.08 -2.86", "O 0.01 -0.16 -3.16", "Zn -3.29 -2.13 -2.78", "Zn 3.30 -2.13 -2.78", "Zn 0.00 3.02 -2.71"]}, "reacted": {"shape": "three-dimensional", "distances_between_neighbours_ang": [2.24, 2.27, 2.3, 2.31, 2.42, 2.42, 2.97], "each_atom's_nearest_in_the_slab_ang": ["O 2.01", "Zn 2.32", "O 1.91", "O 2.03", "O 1.94, O 2.01"], "heights_over_the_clean_slab's_highest_atom_but_H_ang": [1.65, 2.2, 1.5, 1.89, 0.24], "slab_bonds_parted": {"O–Zn": 2}, "largest_move_of_a_slab_atom_but_H_ang": 2.45, "bader_charge_e": 1.37, "atoms'_Hirshfeld_moments_muB": [2.1, 2.0, 2.3, 2.2, 2.2], "moment_of_the_cell_muB": 11.0, "highest_filled_and_lowest_empty_level_on_the_mesh_from_the_vacuum_eV": [-4.19, -4.02], "distance_to_its_periodic_image_ang": 7.2, "atoms_from_its_middle_ang": ["Co 1.36 -1.05 0.15", "Co -0.30 0.44 0.70", "Co -0.97 -1.66 0.00", "Co 1.36 1.92 0.40", "Co -1.45 0.35 -1.25"], "nearest_slab_atoms_ang": ["O -1.43 -2.73 -1.51", "O -2.99 0.16 -2.42", "O 1.80 -2.27 -1.38", "O 0.07 0.15 -2.56", "O 1.74 2.72 -1.42", "Zn -1.13 2.52 0.09", "Zn 1.69 0.69 -1.60", "Zn 0.12 -1.81 -2.42", "Zn -3.02 -1.83 -2.32", "Zn -4.61 0.94 -1.77", "Zn 3.46 -1.71 -2.35", "Zn 0.23 3.45 -2.37"]}}, "lone_adatom": {"binding_against_the_free_atom_eV": {"r²SCAN+rVV10": 2.48, "PBEsol": 3.03, "rev-vdW-DF2": 2.58}, "in_r²SCAN+rVV10": {"each_atom's_nearest_in_the_slab_ang": ["O 1.87"], "heights_over_the_clean_slab's_highest_atom_but_H_ang": [1.47], "largest_move_of_a_slab_atom_but_H_ang": 0.5, "bader_charge_e": 0.37, "atoms'_Hirshfeld_moments_muB": [2.7], "moment_of_the_cell_muB": 3.0, "highest_filled_and_lowest_empty_level_on_the_mesh_from_the_vacuum_eV": [-5.15, -4.02]}}, "free_atom's_unpaired_electrons": {"r²SCAN+rVV10": 3.0, "PBEsol": 3.0, "rev-vdW-DF2": 3.0, "HSE06+D3(BJ)": 3.0}, "bulk_metal_cohesive_energy_eV": {"r²SCAN+rVV10": 4.89, "PBEsol": 5.82, "rev-vdW-DF2": 5.17}, "fcc_Co_over_the_hcp_that_is_the_reference_eV": {"r²SCAN+rVV10": -0.04, "PBEsol": 0.02, "rev-vdW-DF2": 0.02}, "clean_slab_in_r²SCAN+rVV10": {"band_edges_from_the_vacuum_on_a_2x2_mesh_through_Gamma_eV": [-5.91, -4.65]}, "other_runs": "Those of the lone adatom, the clean slab and the other references are in this pair's record of two atoms, and each smaller cluster's in its own.", "notes_on_the_results": {"doubts": ["With 2, 3, 4 and 5 Co a reacted structure lies lower in r²SCAN+rVV10, so the intact ones that the energies use are only metastable.", "The program questioned the state or energy of the heaped cluster of 4 in HSE06+D3(BJ) (dispersion_reference_change)."]}, "run_times": ["relaxations with a learned potential, and not DFT, 5 runs (133 atoms): 1 to 30 s each on one shared H100.", "search for a cluster's structures on the learned potential PET-MAD-S v1.6.0 (133 atoms): 731 s on 8 vCPUs (AMD EPYC).", "search for a cluster's structures on the learned potential PET-OMat-S v1.0.0 (133 atoms): 650 s on 8 vCPUs (AMD EPYC).", "r²SCAN+rVV10 points of a first look at a cluster, in the DFT code, 12 runs (133 atoms): 337 to 1,196 s each on 8 vCPUs (AMD EPYC, AMD EPYC 9755, Intel Xeon).", "r²SCAN+rVV10 points of a first look at a cluster (first steps chosen on PET-MAD-S v1.6.0, corrected to them), in the DFT code, 7 runs (133 atoms): 542 to 2,003 s each on 8 vCPUs (AMD EPYC 9755, Intel Xeon).", "r²SCAN+rVV10 points of a first look at a cluster (first steps chosen on PET-OMat-S v1.0.0, corrected to them), in the DFT code, 6 runs (133 atoms): 811 to 2,941 s each on 8 vCPUs (AMD EPYC, Intel Xeon).", "r²SCAN+rVV10 points that relax a cluster, in the DFT code, 3 runs (133 atoms): 420 to 661 s each on 8 vCPUs (AMD EPYC 9755, Intel Xeon).", "r²SCAN+rVV10 points that relax a cluster (first steps chosen on PET-MAD-S v1.6.0, corrected to them), in the DFT code, 2 runs (133 atoms): 1,219 to 2,419 s each on 8 vCPUs (AMD EPYC 9755, Intel Xeon).", "r²SCAN+rVV10 points that relax a cluster (first steps chosen on PET-OMat-S v1.0.0, corrected to them), in the DFT code, 3 runs (133 atoms): 858 to 2,549 s each on 8 vCPUs (AMD EPYC 9755, Intel Xeon).", "r²SCAN+rVV10 points that relax a cluster, with the search for lower states, in the DFT code, 4 runs (133 atoms): 2,645 to 6,279 s each on 16 vCPUs (AMD EPYC, Intel Xeon, Intel Xeon 6975P-C).", "PBEsol points that relax a cluster, with the search for lower states, in the DFT code, 2 runs (133 atoms): 1,037 to 1,092 s each on 16 vCPUs (AMD EPYC).", "rev-vdW-DF2 points that relax a cluster, with the search for lower states, in the DFT code, 2 runs (133 atoms): 1,082 to 2,829 s each on 16 vCPUs (AMD EPYC, Intel Xeon).", "r²SCAN+rVV10 single points of a cluster lifted off its slab, with the search for lower states, in the DFT code, 2 runs (5 atoms): 1,018 to 1,337 s each on 8 vCPUs (Intel Xeon)."]}